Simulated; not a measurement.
{"material": "amorphous Si₆₅Al₃₅ oxide", "family": "silicate, aluminate and oxynitride glasses", "design": {"Al": 35, "Mg": 0, "Sr": 0, "La": 0, "Y": 0, "Sc": 0, "Ta": 0, "Ti": 0, "nitrogen": 0}, "nominal_atomic_percent": {"Si": 23.01, "Al": 12.39, "O": 64.6}, "method": "One small cell of this glass, which a learned potential quenched from the melt. r²SCAN in the DFT code relaxed the atoms without spin, in a cell whose volume the potential had set, and HSE06 was run on the result. A gap lies between a cell's highest filled and lowest empty levels at Γ, so tail and defect states count. The formation energy is from the elements' crystals and O₂ and N₂ molecules, with no correction. The quench is many orders of magnitude faster than any real melt's, and the glass has no hydrogen or pores, so a deposited film may be denser or lighter. This composition may crystallise or unmix when it is really melted.", "check_against_measurements": "None of these values has been checked against measurements.", "atoms_in_the_cell": {"Al": 10, "O": 53, "Si": 19}, "shows_crystalline_order": false, "formation_energy_ev_per_atom": -2.976, "r2scan_gap_ev": 5.109, "hse06_gap_ev": 6.217, "relaxation": {"converged": true, "steps": 5, "energy_change_ev": -0.074, "largest_force_left_ev_per_angstrom": 0.051}, "structure_from_the_learned_potential": {"cubic_cell_side_angstrom": 10.534, "positions_angstrom": {"Al": [[7.554, 4.933, 1.265], [6.043, 0.661, 4.073], [4.973, 3.002, 5.129], [8.527, 0.029, 1.619], [8.291, 4.056, 8.535], [2.706, 0.018, 3.26], [3.559, 4.024, 9.476], [5.863, 10.489, 6.71], [10.382, 2.63, 7.54], [2.529, 4.67, 3.971]], "O": [[0.482, 0.089, 10.438], [5.062, 8.959, 1.059], [5.21, 4.423, 6.079], [0.09, 9.301, 8.134], [3.195, 4.232, 0.762], [1.857, 5.986, 4.838], [7.966, 7.734, 4.226], [8.776, 8.9, 2.031], [0.792, 2.593, 6.076], [5.817, 4.861, 1.264], [5.456, 7.996, 3.49], [2.132, 0.665, 4.734], [10.143, 4.08, 8.705], [7.95, 0.357, 10.518], [4.983, 4.9, 9.165], [9.903, 1.029, 1.996], [1.128, 1.45, 8.374], [4.642, 9.354, 7.086], [6.163, 7.156, 9.89], [6.042, 2.637, 3.703], [10.078, 5.029, 5.154], [4.653, 0.039, 3.169], [4.01, 5.066, 3.176], [7.542, 5.006, 5.207], [2.27, 8.186, 7.328], [3.585, 2.312, 9.382], [6.07, 7.06, 5.904], [7.486, 2.635, 9.087], [5.494, 1.361, 5.671], [3.168, 1.737, 6.882], [1.412, 4.179, 2.727], [0.787, 5.221, 0.273], [2.93, 10.342, 8.764], [8.299, 6.283, 2.001], [2.069, 0.814, 1.914], [2.962, 8.858, 2.883], [9.386, 1.106, 8.401], [0.043, 7.47, 6.132], [3.841, 8.059, 9.337], [10.313, 7.15, 3.511], [0.405, 6.679, 8.614], [3.152, 3.139, 4.8], [7.07, 5.43, 7.749], [8.659, 2.811, 4.332], [7.977, 3.367, 1.848], [2.158, 4.627, 8.653], [7.727, 5.062, 9.993], [7.459, 0.848, 2.921], [0.968, 2.666, 0.548], [6.503, 9.701, 5.167], [8.834, 3.391, 6.856], [3.991, 6.653, 0.959], [6.902, 0.266, 8.024]], "Si": [[6.354, 5.672, 9.281], [4.783, 7.725, 0.041], [4.324, 5.214, 1.636], [4.531, 8.975, 2.606], [7.782, 1.067, 9.091], [0.704, 7.878, 7.543], [2.193, 2.004, 5.59], [8.849, 7.523, 2.853], [0.761, 5.199, 9.175], [6.382, 5.493, 6.198], [0.325, 6.445, 4.873], [8.838, 4.055, 5.348], [6.503, 8.1, 4.722], [3.47, 8.968, 8.075], [2.815, 1.355, 8.395], [1.514, 4.057, 1.158], [7.608, 2.522, 3.125], [0.715, 1.158, 1.163], [0.145, 0.174, 8.889]]}}, "structure_relaxed_by_dft": {"cubic_cell_side_angstrom": 10.534, "positions_angstrom": {"Al": [[7.564, 4.929, 1.276], [6.035, 0.656, 4.06], [4.978, 3.003, 5.128], [8.552, 0.018, 1.624], [8.289, 4.064, 8.521], [2.703, 10.52, 3.245], [3.565, 4.015, 9.488], [5.875, 10.482, 6.708], [10.379, 2.618, 7.515], [2.538, 4.69, 3.97]], "O": [[0.463, 0.112, 10.436], [5.074, 8.969, 1.063], [5.187, 4.416, 6.104], [0.115, 9.308, 8.135], [3.193, 4.248, 0.763], [1.858, 5.99, 4.856], [7.957, 7.683, 4.256], [8.748, 8.895, 2.066], [0.791, 2.601, 6.046], [5.827, 4.874, 1.264], [5.467, 7.993, 3.473], [2.14, 0.658, 4.713], [10.144, 4.085, 8.691], [7.985, 0.365, 10.517], [4.99, 4.896, 9.168], [9.926, 1.013, 2.023], [1.129, 1.49, 8.369], [4.628, 9.381, 7.102], [6.161, 7.155, 9.905], [6.041, 2.644, 3.697], [10.044, 5.06, 5.133], [4.645, 0.012, 3.181], [4.022, 5.087, 3.178], [7.503, 4.991, 5.212], [2.284, 8.162, 7.337], [3.599, 2.302, 9.368], [6.022, 7.051, 5.9], [7.503, 2.634, 9.072], [5.496, 1.354, 5.66], [3.162, 1.73, 6.864], [1.417, 4.188, 2.737], [0.768, 5.218, 0.287], [2.879, 10.346, 8.753], [8.314, 6.256, 2.04], [2.09, 0.804, 1.896], [2.953, 8.828, 2.864], [9.4, 1.099, 8.374], [0.052, 7.47, 6.144], [3.844, 8.077, 9.353], [10.329, 7.174, 3.518], [0.413, 6.674, 8.616], [3.157, 3.136, 4.785], [7.056, 5.44, 7.757], [8.647, 2.84, 4.301], [7.979, 3.343, 1.814], [2.162, 4.618, 8.67], [7.73, 5.063, 9.989], [7.455, 0.852, 2.911], [0.959, 2.67, 0.567], [6.498, 9.684, 5.165], [8.83, 3.395, 6.833], [4.007, 6.673, 0.986], [6.904, 0.26, 8.033]], "Si": [[6.353, 5.674, 9.305], [4.787, 7.738, 0.051], [4.336, 5.225, 1.637], [4.52, 8.958, 2.599], [7.802, 1.064, 9.087], [0.715, 7.88, 7.551], [2.199, 1.995, 5.567], [8.851, 7.515, 2.88], [0.766, 5.198, 9.19], [6.355, 5.495, 6.207], [0.329, 6.457, 4.872], [8.823, 4.069, 5.326], [6.494, 8.083, 4.718], [3.459, 8.978, 8.084], [2.807, 1.368, 8.385], [1.509, 4.063, 1.172], [7.6, 2.522, 3.099], [0.726, 1.155, 1.173], [0.169, 0.192, 8.885]]}}, "run_times": ["a learned potential's quench at 7 K/ps in LAMMPS, 4 melts to a run, 4 runs (401 to 404 atoms): 3,401 to 4,683 s each on 4 vCPUs (AMD EPYC).", "a learned potential's quench of 6 small cells in LAMMPS (79 atoms): 180 s on 4 vCPUs (AMD EPYC).", "r²SCAN relaxation, 6 runs (79 to 82 atoms): 28 to 71 s each on 16 vCPUs (Intel Xeon).", "r²SCAN single point, 6 runs (79 to 82 atoms): 8 to 15 s each on 16 vCPUs (Intel Xeon).", "HSE06 single point, 6 runs (79 to 82 atoms): 21 to 55 s each on 16 vCPUs (Intel Xeon)."]}